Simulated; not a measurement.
{"material": "Pmc2₁ AlInN₂(010) [wurtzite (10-10)] on I4₁/a SrMoO₄(101)", "family": "junctions of semiconductors and insulators", "design": {"substrate": "SrMoO4", "film": "AlInN2", "fit": 1}, "method": "One abrupt interface between two stoichiometric slabs in vacuum, at 0 K, with the film strained to the substrate. Indices are on the axes of each space group's standard setting. Each crystal was relaxed beforehand in r²SCAN+rVV10 in VASP. The learned potential PET-MAD ranked its faces and endings, and with D3 chose the arrangement, and but for magnetic metals and some other magnets set the film's thinning and inner displacements and each slab's far face, which DFT holds as they are. r²SCAN+rVV10 in our DFT code (PAW, 480 eV, dipole correction) relaxed up to 6 Å on each side of the interface, and the same atoms of each slab alone, for up to three pairs of endings. The values are those of the pair with the highest work of separation less the cost of its two cuts, which is the potential's less what the bare slabs gain in DFT. Band edges are those of the unstrained bulk crystals in HSE06, plus any spin–orbit shift from r²SCAN in VASP, lined up by the atoms' potentials in each slab's middle, and followed to the interface along any field there.", "check_against_measurements": {"summary": "The valence offsets were compared with published measurements on 103 pairs, whatever face was measured, and the conduction offsets on 40, many of them derived from measured gaps. They were 0.91 and 0.93 eV off (root mean square). Half of the valence offsets were within 0.38 eV, but 19 missed by over 1 eV, and the worst by 3.9 eV. Sorted afterwards, those with a face that is said to be made neutral by a partly filled plane, or with a warning of a field, did no better than predicting no change, and those with a gap of over 6 eV were about 1.2 eV off. The work and the dipole are unchecked. About a fifth of the library was added after this comparison: most of its magnets, ordered alloys and semimetals, every crystal of over 24 atoms, and those with Pr, Nd or a noble gas.", "properties": {"valence offset": {"bar": "missed, with a mean error in a change of 0.92 eV, against a bar of 0.35 and 1.76 for predicting no change", "least_change_taken_as_resolved": "0.95 eV"}, "conduction offset": {"bar": "missed, with a mean error in a change of 0.70 eV, against a bar of 0.35 and 1.42 for predicting no change", "least_change_taken_as_resolved": "0.95 eV"}}}, "known_limit": "Our DFT code often warns that a k-mesh, which is shifted off Γ, lacks the crystal's symmetry. For 107 bulk crystals with that warning, the HSE06 gaps were within 0.1 eV of VASP's. Its effect on the slabs is untested.", "warnings": ["Under this face, AlInN₂'s ordered cell has planes with unlike shares of In and Al, where a random alloy's are alike. So its bare levels and the values belong to this ordering and ending, and needn't be the alloy's.", "AlInN₂ is a small ordered cell, which stands for a crystal whose mixed atoms are usually disordered. Its gap and band edges may differ from a random one's by a few tenths of an eV.", "Nothing tests how far the two crystals would react in time, or whether this interface could be grown. Other faces, endings or oxygen contents can give very different values."], "caution": "Some of these results are doubtful; see the notes after them.", "substrate": {"formula": "SrMoO4", "space_group": "I4_1/a", "lattice_lengths_A": [5.392, 5.392, 11.893], "face": "(101)", "cells_in_the_ending": 1, "outer_planes_before_relaxing": "SrO, O at 0.5 Å, O at 0.9 Å, MoO at 1.4 Å", "on_the_relaxed_bare_face": "each element's outermost atom lies at a depth of 0.0 Å for O, 0.3 Å for Sr and 1.2 Å for Mo", "hse06_gap_eV": 5.18, "r2scan_rvv10_gap_without_spin_orbit_coupling_eV": 4.1, "spin_orbit_coupling_included": true, "bare_ionisation_energy_eV": 6.68, "bare_electron_affinity_eV": 1.5}, "film": {"formula": "AlInN2", "space_group": "Pmc2_1", "lattice_lengths_A": [3.288, 5.762, 5.368], "face": "(010)", "cells_in_the_ending": 1, "outer_planes_before_relaxing": "InN, AlN at 1.0 Å, AlN at 2.7 Å", "on_the_relaxed_bare_face": "each element's outermost atom lies at a depth of 0.0 Å for N, 0.1 Å for In and 0.8 Å for Al", "note": "The lattice lengths are the unstrained crystal's, and the bare levels the strained film's.", "hse06_gap_eV": 2.51, "r2scan_rvv10_gap_without_spin_orbit_coupling_eV": 1.75, "spin_orbit_coupling_included": true, "bare_ionisation_energy_eV": 6.05, "bare_electron_affinity_eV": 3.54}, "fit": "4 cells of AlInN₂(010) on 2 of SrMoO₄(101), with [001] along [010], in 70.4 Å² and 224 atoms; the film is strained by +0.4% and −0.7% in the plane and +0.2% along its normal", "values": {"valence_offset_eV": 1.98, "conduction_offset_eV": -0.68, "work_of_separation_J_per_m2": 0.9, "shortest_distance_across_A": 2.21, "interface_dipole_eV": 1.36, "alignment": "straddling (type I), with the lower conduction edge in AlInN₂ and the higher valence edge in AlInN₂"}, "standard_errors": {}, "definitions": {"valence_offset_eV": "The film's valence edge less the substrate's.", "conduction_offset_eV": "The film's conduction edge less the substrate's.", "work_of_separation_J_per_m2": "The energy to part the interface into two relaxed slabs, with the film still strained.", "shortest_distance_across_A": "The shortest distance between an atom of the substrate and one of the film.", "interface_dipole_eV": "How far joining raises the film's levels against the substrate's, from where a common vacuum level puts them."}, "search": ["the learned potential PET-MAD, with D3's dispersion, relaxed 32 placings, and has a work of separation of 0.89 J/m² for this one", "SrMoO₄ ends, before relaxing and in one cell of its face, in SrO, O at 0.5 Å, O at 0.9 Å, MoO at 1.4 Å", "AlInN₂ ends, before relaxing and in one cell of its face, in InN, AlN at 1.0 Å, AlN at 2.7 Å", "AlInN₂'s indices are on its ordered cell's axes, and its (010) is the (10-10) face of its parent wurtzite"], "other_endings": [], "bonding": "shortest distance across 2.21 Å (In–O, the film's atom first); contacts within 1.17 times their covalent radii and 0.7 Å of both atoms' shortest: In–O 4.3 per nm² at 2.21–2.27 Å, N–Sr 5.7 per nm² at 2.65–2.95 Å, Al–Sr 2.8 per nm² at 3.13–3.14 Å", "structure": {"cell_A": [[5.392, 0.0, 0.0], [0.0, 13.058, 0.0], [0.0, 0.0, 56.0]], "symbols": "Sr O O O Mo O O Mo O O O Sr Sr O O O Mo O O Mo O O O Sr Sr O O O Mo O O Mo O O O Sr Sr O O O Mo O O Mo O O O Sr Sr O O O Mo O O Mo O O O Sr Sr O O O Mo O O Mo O O O Sr Sr O O O Mo O O Mo O O O Sr Sr O O O Mo O O Mo O O O Sr In N Al N N Al N In In N Al N N Al N In In N Al N N Al N In In N Al N N Al N In In N Al N N Al N In In N Al N N Al N In In N Al N N Al N In In N Al N N Al N In In N Al N N Al N In In N Al N N Al N In In N Al N N Al N In In N Al N N Al N In In N Al N N Al N In In N Al N N Al N In In N Al N N Al N In In N Al N N Al N In", "substrate_atoms": 96, "positions_from_the_learned_potential_A": [[2.76, 1.5, 7.5], [1.64, 6.13, 7.19], [3.32, 3.85, 7.57], [0.67, 2.8, 8.11], [2.7, 5.31, 8.34], [4.09, 6.39, 8.66], [4.12, 1.33, 9.48], [0.01, 2.55, 9.71], [1.89, 4.92, 9.88], [4.63, 3.97, 10.45], [1.33, 1.98, 10.75], [5.39, 6.34, 10.91], [2.7, 3.67, 12.13], [4.12, 1.54, 12.26], [3.46, 6.07, 12.6], [0.76, 5.15, 13.02], [5.39, 0.96, 13.36], [1.27, 2.17, 13.65], [4.12, 3.58, 14.3], [5.39, 4.78, 14.58], [4.63, 0.6, 14.92], [4.63, 6.2, 15.34], [1.27, 4.21, 15.68], [2.7, 2.08, 15.81], [2.7, 5.9, 17.04], [4.12, 3.77, 17.17], [0.76, 1.77, 17.51], [3.46, 0.85, 17.93], [5.39, 3.19, 18.27], [1.27, 4.4, 18.56], [4.12, 5.8, 19.21], [2.7, 0.48, 19.5], [4.63, 2.82, 19.83], [1.93, 1.9, 20.25], [1.27, 6.43, 20.58], [2.71, 4.29, 20.72], [0.06, 1.6, 21.93], [3.99, 5.96, 22.19], [0.81, 3.96, 22.32], [3.69, 3.05, 22.98], [5.37, 5.31, 23.13], [4.09, 0.1, 23.48], [1.56, 1.53, 24.16], [2.93, 2.61, 24.52], [4.94, 5.04, 24.81], [2.3, 4.07, 25.17], [4.03, 1.84, 25.77], [0.44, 13.0, 25.69], [0.06, 8.03, 7.5], [4.34, 12.66, 7.19], [0.62, 10.38, 7.57], [3.37, 9.33, 8.11], [0.0, 11.83, 8.34], [1.4, 12.91, 8.66], [1.42, 7.86, 9.48], [2.71, 9.08, 9.71], [4.59, 11.45, 9.88], [1.94, 10.5, 10.45], [4.03, 8.51, 10.75], [2.69, 12.87, 10.91], [5.39, 10.2, 12.13], [1.42, 8.07, 12.26], [0.76, 12.6, 12.6], [3.46, 11.68, 13.02], [2.7, 7.49, 13.36], [3.97, 8.7, 13.65], [1.42, 10.11, 14.3], [2.7, 11.31, 14.58], [1.93, 7.12, 14.92], [1.93, 12.73, 15.34], [3.97, 10.73, 15.68], [5.39, 8.61, 15.81], [5.39, 12.43, 17.04], [1.42, 10.3, 17.17], [3.46, 8.3, 17.51], [0.76, 7.38, 17.93], [2.7, 9.72, 18.27], [3.97, 10.93, 18.56], [1.42, 12.33, 19.21], [5.39, 7.01, 19.5], [1.93, 9.35, 19.83], [4.63, 8.43, 20.25], [3.96, 12.96, 20.61], [5.37, 10.84, 20.68], [2.66, 8.1, 21.96], [1.44, 12.59, 21.97], [3.39, 10.57, 22.29], [0.06, 9.21, 23.49], [2.76, 12.05, 23.04], [1.19, 6.56, 23.33], [2.83, 8.65, 24.44], [4.42, 9.23, 24.89], [1.98, 11.58, 24.51], [4.43, 10.81, 25.79], [4.89, 7.96, 26.07], [1.54, 6.47, 25.75], [0.95, 1.49, 48.64], [4.31, 1.49, 48.81], [3.83, 3.12, 48.01], [1.95, 3.12, 47.77], [4.65, 3.12, 46.25], [1.13, 3.12, 46.03], [1.67, 1.49, 45.21], [3.86, 1.49, 45.15], [1.14, 1.49, 43.12], [4.35, 1.49, 43.04], [3.83, 3.12, 42.17], [1.95, 3.13, 42.02], [4.64, 3.13, 40.48], [1.13, 3.12, 40.32], [1.66, 1.49, 39.45], [3.84, 1.5, 39.37], [1.14, 1.49, 37.35], [4.35, 1.49, 37.27], [3.83, 3.12, 36.4], [1.95, 3.13, 36.24], [4.64, 3.13, 34.7], [1.13, 3.12, 34.55], [1.66, 1.49, 33.68], [3.84, 1.5, 33.6], [1.14, 1.5, 31.57], [4.35, 1.48, 31.49], [3.82, 3.1, 30.66], [1.94, 3.12, 30.44], [4.62, 3.1, 28.93], [1.1, 3.11, 28.67], [1.53, 1.45, 27.86], [3.62, 1.52, 27.91], [0.95, 4.76, 48.64], [4.31, 4.75, 48.81], [3.83, 6.39, 48.01], [1.95, 6.39, 47.77], [4.65, 6.39, 46.25], [1.13, 6.39, 46.03], [1.67, 4.76, 45.21], [3.86, 4.76, 45.15], [1.14, 4.76, 43.12], [4.35, 4.75, 43.04], [3.83, 6.39, 42.17], [1.95, 6.4, 42.02], [4.64, 6.4, 40.48], [1.13, 6.39, 40.32], [1.66, 4.75, 39.45], [3.84, 4.76, 39.37], [1.14, 4.76, 37.35], [4.35, 4.75, 37.27], [3.83, 6.39, 36.4], [1.95, 6.4, 36.24], [4.64, 6.4, 34.7], [1.13, 6.39, 34.55], [1.66, 4.75, 33.68], [3.84, 4.76, 33.6], [1.15, 4.73, 31.58], [4.36, 4.73, 31.51], [3.85, 6.39, 30.72], [1.98, 6.39, 30.57], [4.69, 6.37, 29.01], [1.18, 6.41, 28.87], [1.62, 4.82, 27.94], [3.69, 4.75, 28.11], [0.95, 8.02, 48.64], [4.31, 8.02, 48.81], [3.83, 9.65, 48.01], [1.95, 9.65, 47.77], [4.65, 9.65, 46.25], [1.13, 9.65, 46.03], [1.67, 8.02, 45.21], [3.86, 8.02, 45.15], [1.14, 8.02, 43.12], [4.35, 8.02, 43.04], [3.83, 9.65, 42.17], [1.95, 9.66, 42.02], [4.64, 9.66, 40.48], [1.13, 9.65, 40.32], [1.66, 8.02, 39.45], [3.84, 8.02, 39.37], [1.14, 8.02, 37.35], [4.35, 8.02, 37.27], [3.83, 9.65, 36.4], [1.95, 9.66, 36.24], [4.64, 9.66, 34.7], [1.13, 9.65, 34.55], [1.66, 8.02, 33.68], [3.84, 8.02, 33.6], [1.16, 8.05, 31.59], [4.37, 8.04, 31.52], [3.84, 9.67, 30.65], [1.96, 9.66, 30.47], [4.67, 9.68, 28.95], [1.16, 9.66, 28.69], [1.72, 7.97, 27.96], [3.81, 8.01, 28.04], [0.95, 11.29, 48.64], [4.31, 11.28, 48.81], [3.83, 12.92, 48.01], [1.95, 12.92, 47.77], [4.65, 12.92, 46.25], [1.13, 12.92, 46.03], [1.67, 11.29, 45.21], [3.86, 11.28, 45.15], [1.14, 11.29, 43.12], [4.35, 11.28, 43.04], [3.83, 12.92, 42.17], [1.95, 12.92, 42.02], [4.64, 12.93, 40.48], [1.13, 12.92, 40.32], [1.66, 11.28, 39.45], [3.84, 11.29, 39.37], [1.14, 11.29, 37.35], [4.35, 11.28, 37.27], [3.83, 12.92, 36.4], [1.95, 12.92, 36.24], [4.64, 12.93, 34.7], [1.13, 12.92, 34.55], [1.66, 11.28, 33.68], [3.84, 11.29, 33.6], [1.15, 11.28, 31.57], [4.36, 11.3, 31.5], [3.81, 12.91, 30.61], [1.93, 12.92, 30.49], [4.58, 12.91, 28.84], [1.11, 12.91, 28.78], [1.59, 11.32, 27.89], [3.67, 11.23, 27.88]], "relaxed_positions_A": [[2.76, 1.5, 7.5], [1.64, 6.13, 7.19], [3.32, 3.85, 7.57], [0.67, 2.8, 8.11], [2.7, 5.31, 8.34], [4.09, 6.39, 8.66], [4.12, 1.33, 9.48], [0.01, 2.55, 9.71], [1.89, 4.92, 9.88], [4.63, 3.97, 10.45], [1.33, 1.98, 10.75], [5.39, 6.34, 10.91], [2.7, 3.67, 12.13], [4.12, 1.54, 12.26], [3.46, 6.07, 12.6], [0.76, 5.15, 13.02], [5.39, 0.96, 13.36], [1.27, 2.17, 13.65], [4.12, 3.58, 14.3], [5.39, 4.78, 14.58], [4.63, 0.6, 14.92], [4.63, 6.2, 15.34], [1.27, 4.21, 15.68], [2.7, 2.08, 15.81], [2.7, 5.9, 17.04], [4.12, 3.77, 17.17], [0.76, 1.77, 17.51], [3.46, 0.85, 17.93], [5.39, 3.19, 18.27], [1.27, 4.4, 18.56], [4.12, 5.8, 19.21], [2.7, 0.48, 19.5], [4.63, 2.82, 19.83], [1.93, 1.9, 20.25], [1.27, 6.43, 20.57], [2.71, 4.29, 20.75], [0.06, 1.6, 21.95], [3.98, 5.96, 22.2], [0.8, 3.95, 22.32], [3.68, 3.05, 22.97], [5.35, 5.29, 23.15], [4.09, 0.08, 23.46], [1.56, 1.5, 24.14], [2.92, 2.6, 24.51], [4.92, 5.03, 24.83], [2.28, 4.06, 25.16], [4.03, 1.83, 25.75], [0.45, 12.99, 25.7], [0.06, 8.03, 7.5], [4.34, 12.66, 7.19], [0.62, 10.38, 7.57], [3.37, 9.33, 8.11], [0.0, 11.83, 8.34], [1.4, 12.91, 8.66], [1.42, 7.86, 9.48], [2.71, 9.08, 9.71], [4.59, 11.45, 9.88], [1.94, 10.5, 10.45], [4.03, 8.51, 10.75], [2.69, 12.87, 10.91], [5.39, 10.2, 12.13], [1.42, 8.07, 12.26], [0.76, 12.6, 12.6], [3.46, 11.68, 13.02], [2.7, 7.49, 13.36], [3.97, 8.7, 13.65], [1.42, 10.11, 14.3], [2.7, 11.31, 14.58], [1.93, 7.12, 14.92], [1.93, 12.73, 15.34], [3.97, 10.73, 15.68], [5.39, 8.61, 15.81], [5.39, 12.43, 17.04], [1.42, 10.3, 17.17], [3.46, 8.3, 17.51], [0.76, 7.38, 17.93], [2.7, 9.72, 18.27], [3.97, 10.93, 18.56], [1.42, 12.33, 19.21], [5.39, 7.01, 19.5], [1.93, 9.35, 19.83], [4.63, 8.43, 20.25], [3.97, 12.96, 20.59], [5.38, 10.84, 20.72], [2.65, 8.1, 21.98], [1.44, 12.61, 21.94], [3.37, 10.56, 22.26], [0.03, 9.2, 23.45], [2.75, 12.05, 23.02], [1.17, 6.56, 23.32], [2.82, 8.65, 24.43], [4.42, 9.22, 24.87], [1.96, 11.56, 24.48], [4.42, 10.79, 25.77], [4.89, 7.93, 26.04], [1.57, 6.48, 25.74], [0.97, 1.51, 48.63], [4.33, 1.5, 48.8], [3.85, 3.14, 48.01], [1.97, 3.14, 47.76], [4.67, 3.14, 46.24], [1.16, 3.14, 46.03], [1.7, 1.51, 45.21], [3.88, 1.51, 45.14], [1.17, 1.51, 43.12], [4.38, 1.5, 43.03], [3.85, 3.14, 42.16], [1.97, 3.15, 42.01], [4.66, 3.15, 40.47], [1.16, 3.14, 40.32], [1.68, 1.5, 39.45], [3.86, 1.51, 39.36], [1.17, 1.51, 37.34], [4.38, 1.5, 37.26], [3.85, 3.14, 36.39], [1.97, 3.15, 36.24], [4.66, 3.15, 34.69], [1.16, 3.14, 34.54], [1.68, 1.5, 33.67], [3.86, 1.51, 33.59], [1.17, 1.52, 31.56], [4.37, 1.49, 31.47], [3.84, 3.12, 30.64], [1.96, 3.13, 30.41], [4.64, 3.12, 28.91], [1.13, 3.13, 28.65], [1.55, 1.47, 27.83], [3.64, 1.54, 27.91], [0.97, 4.77, 48.63], [4.33, 4.77, 48.8], [3.85, 6.4, 48.01], [1.97, 6.4, 47.76], [4.67, 6.4, 46.24], [1.16, 6.4, 46.03], [1.7, 4.77, 45.21], [3.88, 4.77, 45.14], [1.17, 4.77, 43.12], [4.38, 4.77, 43.03], [3.85, 6.4, 42.16], [1.97, 6.41, 42.01], [4.66, 6.41, 40.47], [1.16, 6.4, 40.32], [1.68, 4.77, 39.45], [3.86, 4.77, 39.36], [1.17, 4.77, 37.34], [4.38, 4.77, 37.26], [3.85, 6.4, 36.39], [1.97, 6.41, 36.24], [4.66, 6.41, 34.69], [1.16, 6.4, 34.54], [1.68, 4.77, 33.67], [3.86, 4.77, 33.59], [1.17, 4.74, 31.57], [4.38, 4.75, 31.5], [3.87, 6.4, 30.7], [2.0, 6.4, 30.55], [4.71, 6.38, 28.99], [1.21, 6.42, 28.85], [1.65, 4.84, 27.92], [3.73, 4.77, 28.05], [0.97, 8.04, 48.63], [4.33, 8.03, 48.8], [3.85, 9.67, 48.01], [1.97, 9.67, 47.76], [4.67, 9.67, 46.24], [1.16, 9.67, 46.03], [1.7, 8.04, 45.21], [3.88, 8.03, 45.14], [1.17, 8.04, 43.12], [4.38, 8.03, 43.03], [3.85, 9.67, 42.16], [1.97, 9.67, 42.01], [4.66, 9.68, 40.47], [1.16, 9.67, 40.32], [1.68, 8.03, 39.45], [3.86, 8.04, 39.36], [1.17, 8.04, 37.34], [4.38, 8.03, 37.26], [3.85, 9.67, 36.39], [1.97, 9.67, 36.24], [4.66, 9.68, 34.69], [1.16, 9.67, 34.54], [1.68, 8.03, 33.67], [3.86, 8.04, 33.59], [1.19, 8.07, 31.57], [4.39, 8.05, 31.5], [3.86, 9.69, 30.64], [1.98, 9.68, 30.44], [4.69, 9.69, 28.94], [1.18, 9.68, 28.67], [1.74, 7.99, 27.92], [3.83, 8.03, 28.03], [0.97, 11.3, 48.63], [4.33, 11.3, 48.8], [3.85, 12.93, 48.01], [1.97, 12.93, 47.76], [4.67, 12.93, 46.24], [1.16, 12.93, 46.03], [1.7, 11.3, 45.21], [3.88, 11.3, 45.14], [1.17, 11.3, 43.12], [4.38, 11.3, 43.03], [3.85, 12.93, 42.16], [1.97, 12.94, 42.01], [4.66, 12.94, 40.47], [1.16, 12.93, 40.32], [1.68, 11.3, 39.45], [3.86, 11.3, 39.36], [1.17, 11.3, 37.34], [4.38, 11.3, 37.26], [3.85, 12.93, 36.39], [1.97, 12.94, 36.24], [4.66, 12.94, 34.69], [1.16, 12.93, 34.54], [1.68, 11.3, 33.67], [3.86, 11.3, 33.59], [1.17, 11.29, 31.56], [4.38, 11.32, 31.48], [3.84, 12.93, 30.59], [1.95, 12.94, 30.47], [4.61, 12.93, 28.82], [1.14, 12.93, 28.76], [1.6, 11.34, 27.86], [3.68, 11.24, 27.88]], "largest_force_eV_per_A": 0.074}, "notes_on_the_results": {"warnings": ["The joined cell has rearranged, moving an atom of O in SrMoO₄ by 2.0 Å, and another search could end elsewhere."]}, "run_times": ["structure search with the learned potential PET-MAD and D3 (224 atoms): 741 s on 16 vCPUs (AMD EPYC).", "r²SCAN+rVV10 potentials and edges of a bulk crystal in our DFT code, 2 runs (8 to 12 atoms): 5 to 10 s each on 16 vCPUs (AMD EPYC, Intel Xeon).", "HSE06 band edges of a bulk crystal in our DFT code, 2 runs (8 to 12 atoms): 9 to 11 s each on 16 vCPUs (AMD EPYC).", "r²SCAN+rVV10 relaxation of a slab in our DFT code, 3 runs (96 to 224 atoms): 106 to 1,261 s each on 16 vCPUs (AMD EPYC, Intel Xeon).", "r²SCAN+rVV10 single point of a slab in our DFT code, 3 runs (96 to 224 atoms): 61 to 285 s each on 16 vCPUs (Intel Xeon)."]}